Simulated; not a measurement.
{"property": "binding of a point defect to a dislocation", "host": "Ir", "host_structure": "fcc", "dislocation": "1/2⟨110⟩ edge dislocation", "burgers_vector": "1/2⟨110⟩, 2.71 Å long", "line": "⟨112⟩", "glide_plane": "{111}", "defect": "W in place of Ir", "series": ["Substitutes for Ir, and its vacancy, at the 1/2⟨110⟩ edge dislocation in Ir, by defect", "W in place of Ir at the dislocations of Ir, by dislocation", "Substitutional W at the 1/2⟨110⟩ edge dislocation in fcc elements, by host"], "definition": "The defect's energy in the perfect crystal less that at its best place found at the core, each over the same cell without it, so that a positive value means attraction. The defect is defined by the atoms added and removed, and may take any shape.", "cell": "A periodic cell of 744 atoms, 9.4 Å long along the line, has two straight dislocations of opposite sign. Each lies 24 Å from the nearest other, and the cell was strained to cancel its mean normal stresses across the line, which leaves shear stresses of up to 1.7 GPa. Like dislocations repeat every 42 Å on a glide plane, which makes a split or spread core narrower than a lone one. One dislocation takes the defect.", "method": "Plane-wave PAW DFT in our DFT code, at 0 K, with no vibrations or spin–orbit coupling. Every run has a cutoff of 330 eV (the middle of its fade, and below the program's default for many elements), with our DFT code's larger frozen core for Ir, and Gaussian smearing of 0.25 eV. PBEsol relaxed the structures, at its own lattice. The values in r²SCAN and RPBE are single points on those, scaled to each one's own volume. Each supercell's energy follows our DFT code's search for lower electronic states, magnetic ones included. The reference is a perfect supercell of 288 atoms with the same length along the line. Forces are under 0.02 eV/Å, with the atoms over 11 Å across the line from the defect held, on a 1×1×2 k-mesh that is shifted by a quarter step. Half-shifted meshes of 2×2×7 and 3×3×7 in the two cells, run from the same moments with no new search, change PBEsol's binding by -0.02 eV, which is added to each method's value. They also decide between places within 0.08 eV.", "search": "At the core the learned potential PET-MAD made 47 relaxations, from unlike sites and from random leaps. DFT relaxed 6 structures: the lowest of those and some sites picked for their strain or bonding. The perfect crystal was searched likewise, with 1 in DFT.", "known_errors": "This kind of calculation narrowly missed its check against measurements. r²SCAN gave 9 of 13 bindings within a factor of 1.5 (median error 18%), while H in Al, N in Fe, O in Ta and Ag in Al were 36 to 70% too weak. Differences between like cases had 13 of 16 signs right, but a median error of 53%, where 50% was allowed. That covers only the hosts Al, Fe, Ni, Cu, Ag, Ta and W. In a test with embedded-atom potentials, this cell bound a vacancy 16% more strongly in Al and 26% more strongly in Cu than a cell over twice as wide. In 5 DFT repeats, a line at least half as long again changed the binding by 0.015 eV (3%) on average. In 11 random cases, a search twice as wide and from another seed changed none by over 0.03 eV (3%). On nine bindings in Al, Cu, Mo and W, eight of them in smaller cells, r²SCAN in VASP differed by 0.012 eV (2%) on average, and by at most 0.035 eV (9%). On 27 in Al, Nb and Ta it differed by 0.029 eV (4%) on average, and most for Fe, whose moments differed too: by 0.12 eV (14%) in Ta, and by 0.23 eV in Nb, where our DFT code found no binding. In 58 tests of r²SCAN, PBEsol and RPBE on small cells, these settings gave forces within 0.5% of those at 600 eV with the default cores.", "binding_energy_eV": {"PBEsol": 0.41, "r²SCAN": 0.46, "RPBE": 0.38}, "agreement": "All find attraction. They span 0.08 eV, or 19% of their mean size.", "by_place": {"about": "PBEsol's binding at each unlike place that it relaxed, on the relaxations' mesh, plus the finer meshes' change of the best place's binding. So the other rows can be 0.1 eV off.", "columns": ["x from the core's middle (Å)", "y", "the clean site's volume (% over the crystal's)", "nearest atoms", "binding (eV)"], "rows": [[-0.2, 1.3, 5.8, "12 Ir at 2.58–2.87 Å", 0.41], [1.2, 1.3, 6.6, "12 Ir at 2.58–2.92 Å", 0.38], [-3.1, 1.3, 8.3, "12 Ir at 2.60–3.01 Å", 0.27], [18.2, -0.3, 0.0, "12 Ir at 2.69–2.71 Å", 0.0, "between the dislocations"], [3.7, -3.2, -3.4, "12 Ir at 2.60–2.72 Å", -0.04], [-4.1, -0.9, -2.1, "11 Ir at 2.56–2.76 Å", -0.26]]}, "structures_in_PBEsol": {"about": "Of the main states. Atoms are given in Å from the guest, with z along the line, and at the core y normal to {111}. The crystal's nearest neighbours are 2.71 Å apart. A Löwdin charge depends on its basis, and suits only a comparison of the two places.", "clean_core": {"atoms_unlike_the_crystal's_by_common_neighbour_analysis_in_4.69_ang_of_line": {"hcp": 8, "other": 9}}, "at_the_core": {"ang_from_the_core's_middle": 1.3, "side": "away from the extra half-plane (stretched)", "clean_site's_Voronoi_volume_percent_over_the_crystal's": 5.8, "nearest_atoms": "12 Ir at 2.58–2.87 Å", "ang_off_its_site": 0.02, "host_atoms_that_moved_over_0.3_bonds": 0, "Lowdin_charge_e": 0.21, "moment_added_to_the_cell_muB": 0.0, "atoms": ["W 0.00 0.00 0.00", "Ir 0.01 -2.18 -1.37", "Ir 1.41 2.15 0.61", "Ir -1.40 2.15 0.61", "Ir -1.39 0.04 2.36", "Ir -1.29 -2.19 1.02", "Ir 1.40 0.03 2.35", "Ir 1.30 -2.20 1.02", "Ir 0.00 2.14 -1.74", "Ir 1.46 0.01 -2.35", "Ir -1.45 0.01 -2.36", "Ir 2.87 0.02 -0.03", "Ir -2.87 0.03 -0.03", "Ir -2.56 -2.27 -1.29", "Ir 2.58 -2.28 -1.29", "Ir 0.01 2.18 2.98", "Ir 2.92 2.16 -1.75", "Ir 0.01 -2.24 3.36", "Ir -2.92 2.17 -1.76"]}, "in_the_perfect_crystal": {"nearest_atoms": "12 Ir at 2.69–2.70 Å", "ang_off_its_site": 0.0, "host_atoms_that_moved_over_0.3_bonds": 0, "Lowdin_charge_e": 0.16, "moment_added_to_the_cell_muB": 0.0, "atoms": ["W 0.00 0.00 0.00", "Ir 1.35 0.00 2.33", "Ir -1.35 0.00 -2.33", "Ir -1.35 0.00 2.33", "Ir 1.35 0.00 -2.33", "Ir 2.70 0.00 0.00", "Ir -2.70 0.00 0.00", "Ir 0.00 -2.20 1.56", "Ir 1.35 -2.20 -0.78", "Ir 0.00 2.20 -1.56", "Ir -1.35 -2.20 -0.78", "Ir -1.35 2.20 0.78", "Ir 1.35 2.20 0.78", "Ir -2.71 2.21 -1.56", "Ir 2.71 -2.21 1.56", "Ir -2.71 -2.21 1.57", "Ir 2.71 2.21 -1.56", "Ir 0.00 2.21 3.13", "Ir 0.00 -2.21 -3.13"]}}, "run_times": ["PBEsol relaxation of the host alone in the dipole's cell, with a search for lower electronic states, in our DFT code (744 atoms): 332 s on one H200.", "a search of a defect's sites and shapes, with the learned potential PET-MAD, 2 runs (288 to 744 atoms): 110 to 278 s each on 16 vCPUs (AMD EPYC).", "PBEsol relaxation of the defect in the dipole's cell, with a search for lower electronic states, in our DFT code, 2 runs (744 atoms): 310 to 334 s each on one H200.", "PBEsol relaxation of the defect in the dipole's cell, with a search for lower electronic states, in our DFT code, 4 runs (744 atoms): 332 to 350 s each on one H100.", "PBEsol single point of the host alone in the dipole's cell, on a finer mesh, in our DFT code (744 atoms): 432 s on one H100.", "PBEsol single point of the defect in the dipole's cell, on a finer mesh, in our DFT code (744 atoms): 331 s on one H200.", "PBEsol single point of the defect in the dipole's cell, on a finer mesh, in our DFT code (744 atoms): 447 s on one H100.", "r²SCAN single point of the defect in the dipole's cell, with a search for lower electronic states, in our DFT code (744 atoms): 445 s on one H100.", "r²SCAN single point of the host alone in the dipole's cell, with a search for lower electronic states, in our DFT code (744 atoms): 437 s on one H100.", "RPBE single point of the defect in the dipole's cell, with a search for lower electronic states, in our DFT code (744 atoms): 265 s on one H200.", "RPBE single point of the host alone in the dipole's cell, with a search for lower electronic states, in our DFT code (744 atoms): 259 s on one H100.", "PBEsol relaxation of the host alone in the perfect supercell, with a search for lower electronic states, in our DFT code (288 atoms): 1,248 s on 16 vCPUs (AMD EPYC).", "PBEsol relaxation of the defect in the perfect supercell, with a search for lower electronic states, in our DFT code (288 atoms): 2,719 s on 16 vCPUs (AMD EPYC).", "PBEsol single point of the host alone in the perfect supercell, on a finer mesh, in our DFT code (288 atoms): 49 s on one H200.", "PBEsol single point of the defect in the perfect supercell, on a finer mesh, in our DFT code (288 atoms): 55 s on one H100.", "r²SCAN single point of the defect in the perfect supercell, with a search for lower electronic states, in our DFT code (288 atoms): 2,595 s on 16 vCPUs (AMD EPYC).", "r²SCAN single point of the host alone in the perfect supercell, with a search for lower electronic states, in our DFT code (288 atoms): 2,017 s on 16 vCPUs (AMD EPYC).", "RPBE single point of the defect in the perfect supercell, with a search for lower electronic states, in our DFT code (288 atoms): 1,971 s on 16 vCPUs (AMD EPYC).", "RPBE single point of the host alone in the perfect supercell, with a search for lower electronic states, in our DFT code (288 atoms): 1,355 s on 16 vCPUs (AMD EPYC)."]}